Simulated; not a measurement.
{"formula": "Ba3In2MoO9", "space_group": "Immm", "property": "effective masses", "method": {"name": "r²SCAN without spin–orbit coupling or phonons, as the bare bands' conductivity masses, averaged over each edge's carriers at 300 K", "program": "The DFT code and BoltzTraP2 26.3.1"}, "notes": ["A carrier's mass is the harmonic mean over directions.", "The distance to the next band is the least at one k-point, among the states within 0.1 eV of the edge.", "Coordinates of k are in the reciprocal axes of the conventional cell.", "The remaining notes are on the crystal's structure and ground state.", "The gap in r²SCAN is typically 20 to 30% too narrow, by our tests."], "caution": "Some of these results are doubtful; see the notes after them.", "structure": {"cell": {"a": 5.889, "b": 8.325, "c": 17.669}, "sites": [["Ba", "4g", 0, 0.2345, 0], ["Ba", "8l", 0, 0.2583, 0.3375], ["In", "2b", 0, 0.5, 0.5], ["In", "2c", 0.5, 0.5, 0], ["In", "4i", 0, 0, 0.1702], ["Mo", "4j", 0.5, 0, 0.3335], ["O", "4h", 0, 0.2424, 0.5], ["O", "8l", 0, 0.2696, 0.1715], ["O", "8m", 0.2495, 0, 0.0872], ["O", "8m", 0.2631, 0, 0.2564], ["O", "8m", 0.2718, 0, 0.4096]], "relaxed_in": "r²SCAN", "starting_structure": "a guess, made by putting other elements into another crystal's structure, and relaxing or resizing it with learned potentials"}, "values": {"electron_mass_mₑ": 3.0, "electron_masses_by_direction_mₑ": {"along a": 1.4, "along c": 5.1, "along b": 15}, "electron_density_of_states_mass_mₑ": 4.1, "effective_density_of_conduction_states_at_300_K_per_cm3": 2.1e+20, "conduction_bottom_at": "zone-boundary point k = (0, 0, 1)", "distance_to_the_next_conduction_band_eV": 0.02, "hole_mass_mₑ": 1.3, "hole_masses_by_direction_mₑ": {"along a": 0.44, "along c": 16, "along b": 42}, "hole_density_of_states_mass_mₑ": 3.2, "effective_density_of_valence_states_at_300_K_per_cm3": 1.4e+20, "valence_top_at": "Γ", "distance_to_the_next_valence_band_eV": 0.23}, "ground_state": {"method": "r²SCAN", "program": "dft", "energy_above_hull_meV_per_atom": 0, "magnetic_order": "none"}, "notes_on_the_results": {"notes": ["The remaining notes are on the crystal's structure and ground state.", "Learned potentials relaxed some other structures of this formula and put them higher, and DFT didn't calculate them, so one may still be lower."], "on_the_method": {"known_error": "We have no test on bands as narrow as its electrons', whose masses depend strongly on the functional, and whose real carriers often hop as small polarons, while in our tests the holes' masses of nine semiconductors were 13% off HSE06's."}}, "run_times": {"this_property": ["r²SCAN single point with band energies, 5 runs (30 atoms, 24 k-points): from 16 s (bands at 30 k-points) to 2.0 min (bands at 249 k-points) on 16 vCPUs, summing to 5.1 min.", "BoltzTraP2, band interpolation and Boltzmann transport (30 atoms, 11 bands, 421 irreducible k-points): 5 s on 4 vCPUs (AMD EPYC).", "Together these used 82 vCPU-minutes."]}}